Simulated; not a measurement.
{"series": "Thermal ALD from Ru(Me-amd)2(CO)2 and Al(CH3CH(CH2)CH3)3", "what_changes": "the film or its face", "about": "These values are gathered from the members' own records, and the series may have further members that aren't given here. A pair of members is compared in the methods that have both. The methods disagree on it if two put it in opposite orders, each by more than any stated margin, and it's otherwise too close to tell if one is within that margin. Signs are counted likewise. A percentage is null where the mean size is within the margin. Agreement between methods doesn't show that they're right.", "quantities": [{"quantity": "the lowest temperature at which one dose of the precursor by itself leaves a C atom a nm² in broken ligands, in K", "methods_and_checks": ["Our own mean-field simulations of thermal ALD on one face of the film, every 25 °C from 50 to 650 °C, with rate constants from plane-wave DFT: rev-vdW-DF2's structures and vibrations, and each functional's single points. Doses are 10 Pa of the precursor for 2 s and 100 Pa of each co-reactant for 10 s. optB88-vdW is close kin to rev-vdW-DF2, and RPBE has no dispersion, which can give a molecule a false barrier to landing. The model has only the film's own surface and buries free carbon only where a quantity says so, so it can miss the decomposition that ends a real window. It assumes that by-products never return, so that an uphill cycle can run, that a dose of Si or B limits itself, and that just one layer of a compound film can react in a cycle, and mixes freely. It also assumes that H and a co-reactant's own species don't crowd the precursor's, though in DFT's layers they do. Many windows rest on that, so a note gives rev-vdW-DF2's value with shared crowding where it differs. Each cycle has its own list of steps, whose choice can change a carbon-bearing precursor's growth hundreds of times, and decide whether there is any. A full layer can jam, since a step's products need their whole size in it, which can give a false lack of growth. Growth can be very sensitive to those sizes: making one residue 7% smaller cut one cycle's a hundredfold, and giving fragments that differ only in H their own sizes, in place of one, moved some onsets by over 200 K, in several functionals alike. Growth counts as the film's where it's near its composition, the precursor doesn't go on depositing with its residues, and no one foreign solid stays favoured, with over one atom a nm² of its foreign elements on the face, through all the doses (in unlimited growth, the precursor's) of the last cycle, or of most of the last ones where they swing. One usually is after some dose, so a real film may be impure. Growth doesn't count as self-limited where a longer dose of the precursor, or of a co-reactant with Al or Zn, was found to raise the deposit steeply, to several layers. All four functionals put every checked deposition from a halide, a carbonyl or RuO4 too far uphill, by about half of its enthalpy's mean size, so a lack of growth, or etching, may be false even where they agree. This model missed our pass mark against published processes (70% of each outcome right, and temperatures within 50 K, better than guessing their median and 75% in order). So did an earlier version, whose cases guided its changes. It ran at its own doses, on flat faces, and is fitted to no case, but wasn't built blind to any. Growth counted, self-limited or not, at any temperature that the paper tried, unless one foreign solid stayed favoured. The figures are rev-vdW-DF2's. Its new cases are too few for a pass. Of 6 processes that grew the metal, it grew it in 3, but all of those are just old cases with one more dose. In 6 that grew an oxide or a nitride, it grew no metal, but nothing else either. For 7 precursors, its temperatures of decomposition were a mean 219 K from the published ones (42% of the absolute temperature; +162 K with its sign), or 120 K (23%; +40 K) if their carbon can become graphite, against 85 K for guessing their median. Many of the published ones are only upper bounds, and one is disputed. On the old cases, which are no test of the changes, it grew the metal in 19 of the 24 that did (RPBE in 4, and rev-vdW-DF2 in 2 if every adsorbate crowds every other), and wrongly in 3 of the 11 that didn't. It was off by 78 K (16%; +58 K) in 18 lowest reported temperatures of growth, against 47 K for guessing, and by 267 K (50%; +255 K) in 8 of decomposition, or 126 K (24%; +37 K) with graphite, against 86 K. Temperatures outside 50 to 650 °C count as those ends, and without graphite 9 of the 15 precursors didn't decompose below 650 °C. Most of the processes that grew the metal burn the ligands of Ru, Rh or Ir, and none confirms the model's growth from a chloride, or of a silicide or an aluminide. The model also missed our pass mark on published processes for Co, Cu, Ni, Pt, W and four nitrides, with no silicide or aluminide among them. They were listed beforehand, but the model was then changed after runs on closely related cycles, and a few weren't calculated. In rev-vdW-DF2 it grew the metal in 13 of 15 that did (7 if every adsorbate crowds every other, and 4 in RPBE), though two of those were only a Cu precursor's own decomposition. The count stayed at 13 until more of nitrogen's steps were added, which made it 14, but that came after these results had been seen, so the gain is no test. It grew the metal in just 2 of 12 more that had been set aside as poorer tests. It grew a conducting nitride in 2 of 10 that did, and only from 450 °C. Of 28 that gave an oxide, another nitride or nothing, it wrongly grew the conductor in 11 (4 with that crowding), and nothing in 14. With O₂ or O₃ as the only co-reactant, all 12 processes of Co, Cu, Ni and W really gave oxides, but it gave the metal in 7. It was off by a mean 122 K (23% of the absolute temperature; +89 K with its sign) in 11 lowest reported temperatures of growth, most of all on the nitrides, against 79 K for guessing their median. In 11 temperatures of decomposition, many only bounds and none on Cu or Ni, it was off by 264 K (51%; +264 K), or 135 K (26%; +84 K) with graphite, against 66 K. Those figures count as 650 °C the 2 that didn't grow below that, and the 7 that didn't decompose (1 with graphite)."], "members": [{"member": "RuAl(100)", "note": "None up to 923 K in RPBE. Its outcome depends on steps whose tops weren't found. Any metal from the precursor by itself grows at this compound face's rates, though it would soon cover the face, so such growth may be false. As the precursor lands, a ligand already lets go of much of its hold on the metal, so its binding includes that, and its first barriers aren't those of the whole molecule. Whether a search finds such a form is partly chance, and can make similar precursors' binding differ by over 2 eV. The precursor's carbon has no sink in the model's main runs, so any that stays shuts the face, and limits the growth by assumption. A lack of deposition by the precursor alone, or a window's upper end, is therefore no sign that it's stable. In the other limit, if its carbon can also become graphite with no barrier, which may be too easy, the precursor alone first goes on depositing at 400 °C in rev-vdW-DF2. Only bare C atoms and chains become graphite, so any other fragments can jam the face, and delay that by over 100 K.", "rev-vdW-DF2": 523.0, "r²SCAN+rVV10": 573.0, "optB88-vdW": 548.0}, {"member": "RuAl(110)", "note": "Perhaps lower in rev-vdW-DF2, r²SCAN+rVV10, optB88-vdW and RPBE. As the precursor lands, a ligand already lets go of much of its hold on the metal, so its binding includes that, and its first barriers aren't those of the whole molecule. Whether a search finds such a form is partly chance, and can make similar precursors' binding differ by over 2 eV. The precursor's carbon has no sink in the model's main runs, so any that stays shuts the face, and limits the growth by assumption. A lack of deposition by the precursor alone, or a window's upper end, is therefore no sign that it's stable. In the other limit, if its carbon can also become graphite with no barrier, which may be too easy, the precursor alone first goes on depositing at 200 °C in rev-vdW-DF2. Only bare C atoms and chains become graphite, so any other fragments can jam the face, and delay that by over 100 K.", "rev-vdW-DF2": 323.0, "r²SCAN+rVV10": 323.0, "optB88-vdW": 323.0, "RPBE": 323.0}], "agreement": {"margin": 25.0, "all methods but RPBE": {"on_each_member's_sign": {"agree": 2, "disagree": 0}, "on_each_pair's_order": {"agree": 1, "disagree": 0}}, "all methods": {"on_each_member's_sign": {"agree": 2, "disagree": 0}, "on_each_pair's_order": {"agree": 1, "disagree": 0}}, "r²SCAN+rVV10 against rev-vdW-DF2": {"on_each_member's_sign": {"agree": 2, "disagree": 0}, "on_each_pair's_order": {"agree": 1, "disagree": 0}, "mean_difference": 25.0, "mean_absolute_difference_as_percent_of_the_mean_size": 5.9, "mean_absolute_difference_in_changes_between_members_as_percent_of_their_mean_size": 25.0}, "optB88-vdW against rev-vdW-DF2": {"on_each_member's_sign": {"agree": 2, "disagree": 0}, "on_each_pair's_order": {"agree": 1, "disagree": 0}, "mean_difference": 12.5, "mean_absolute_difference_as_percent_of_the_mean_size": 3.0, "mean_absolute_difference_in_changes_between_members_as_percent_of_their_mean_size": 12.5}}}, {"quantity": "the lowest temperature at which the precursor by itself goes on depositing if its carbon can also become graphite with no barrier, in K", "methods_and_checks": ["Our own mean-field simulations of thermal ALD on one face of the film, every 25 °C from 50 to 650 °C, with rate constants from plane-wave DFT: rev-vdW-DF2's structures and vibrations, and each functional's single points. Doses are 10 Pa of the precursor for 2 s and 100 Pa of each co-reactant for 10 s. optB88-vdW is close kin to rev-vdW-DF2, and RPBE has no dispersion, which can give a molecule a false barrier to landing. The model has only the film's own surface and buries free carbon only where a quantity says so, so it can miss the decomposition that ends a real window. It assumes that by-products never return, so that an uphill cycle can run, that a dose of Si or B limits itself, and that just one layer of a compound film can react in a cycle, and mixes freely. It also assumes that H and a co-reactant's own species don't crowd the precursor's, though in DFT's layers they do. Many windows rest on that, so a note gives rev-vdW-DF2's value with shared crowding where it differs. Each cycle has its own list of steps, whose choice can change a carbon-bearing precursor's growth hundreds of times, and decide whether there is any. A full layer can jam, since a step's products need their whole size in it, which can give a false lack of growth. Growth can be very sensitive to those sizes: making one residue 7% smaller cut one cycle's a hundredfold, and giving fragments that differ only in H their own sizes, in place of one, moved some onsets by over 200 K, in several functionals alike. Growth counts as the film's where it's near its composition, the precursor doesn't go on depositing with its residues, and no one foreign solid stays favoured, with over one atom a nm² of its foreign elements on the face, through all the doses (in unlimited growth, the precursor's) of the last cycle, or of most of the last ones where they swing. One usually is after some dose, so a real film may be impure. Growth doesn't count as self-limited where a longer dose of the precursor, or of a co-reactant with Al or Zn, was found to raise the deposit steeply, to several layers. All four functionals put every checked deposition from a halide, a carbonyl or RuO4 too far uphill, by about half of its enthalpy's mean size, so a lack of growth, or etching, may be false even where they agree. This model missed our pass mark against published processes (70% of each outcome right, and temperatures within 50 K, better than guessing their median and 75% in order). So did an earlier version, whose cases guided its changes. It ran at its own doses, on flat faces, and is fitted to no case, but wasn't built blind to any. Growth counted, self-limited or not, at any temperature that the paper tried, unless one foreign solid stayed favoured. The figures are rev-vdW-DF2's. Its new cases are too few for a pass. Of 6 processes that grew the metal, it grew it in 3, but all of those are just old cases with one more dose. In 6 that grew an oxide or a nitride, it grew no metal, but nothing else either. For 7 precursors, its temperatures of decomposition were a mean 219 K from the published ones (42% of the absolute temperature; +162 K with its sign), or 120 K (23%; +40 K) if their carbon can become graphite, against 85 K for guessing their median. Many of the published ones are only upper bounds, and one is disputed. On the old cases, which are no test of the changes, it grew the metal in 19 of the 24 that did (RPBE in 4, and rev-vdW-DF2 in 2 if every adsorbate crowds every other), and wrongly in 3 of the 11 that didn't. It was off by 78 K (16%; +58 K) in 18 lowest reported temperatures of growth, against 47 K for guessing, and by 267 K (50%; +255 K) in 8 of decomposition, or 126 K (24%; +37 K) with graphite, against 86 K. Temperatures outside 50 to 650 °C count as those ends, and without graphite 9 of the 15 precursors didn't decompose below 650 °C. Most of the processes that grew the metal burn the ligands of Ru, Rh or Ir, and none confirms the model's growth from a chloride, or of a silicide or an aluminide. The model also missed our pass mark on published processes for Co, Cu, Ni, Pt, W and four nitrides, with no silicide or aluminide among them. They were listed beforehand, but the model was then changed after runs on closely related cycles, and a few weren't calculated. In rev-vdW-DF2 it grew the metal in 13 of 15 that did (7 if every adsorbate crowds every other, and 4 in RPBE), though two of those were only a Cu precursor's own decomposition. The count stayed at 13 until more of nitrogen's steps were added, which made it 14, but that came after these results had been seen, so the gain is no test. It grew the metal in just 2 of 12 more that had been set aside as poorer tests. It grew a conducting nitride in 2 of 10 that did, and only from 450 °C. Of 28 that gave an oxide, another nitride or nothing, it wrongly grew the conductor in 11 (4 with that crowding), and nothing in 14. With O₂ or O₃ as the only co-reactant, all 12 processes of Co, Cu, Ni and W really gave oxides, but it gave the metal in 7. It was off by a mean 122 K (23% of the absolute temperature; +89 K with its sign) in 11 lowest reported temperatures of growth, most of all on the nitrides, against 79 K for guessing their median. In 11 temperatures of decomposition, many only bounds and none on Cu or Ni, it was off by 264 K (51%; +264 K), or 135 K (26%; +84 K) with graphite, against 66 K. Those figures count as 650 °C the 2 that didn't grow below that, and the 7 that didn't decompose (1 with graphite)."], "members": [{"member": "RuAl(100)", "note": "No temperature can be given in RPBE. Its outcome depends on steps whose tops weren't found. Any metal from the precursor by itself grows at this compound face's rates, though it would soon cover the face, so such growth may be false. As the precursor lands, a ligand already lets go of much of its hold on the metal, so its binding includes that, and its first barriers aren't those of the whole molecule. Whether a search finds such a form is partly chance, and can make similar precursors' binding differ by over 2 eV. The precursor's carbon has no sink in the model's main runs, so any that stays shuts the face, and limits the growth by assumption. A lack of deposition by the precursor alone, or a window's upper end, is therefore no sign that it's stable. In the other limit, if its carbon can also become graphite with no barrier, which may be too easy, the precursor alone first goes on depositing at 400 °C in rev-vdW-DF2. Only bare C atoms and chains become graphite, so any other fragments can jam the face, and delay that by over 100 K.", "rev-vdW-DF2": 673.0, "r²SCAN+rVV10": 723.0, "optB88-vdW": 698.0}, {"member": "RuAl(110)", "note": "No temperature can be given in RPBE. As the precursor lands, a ligand already lets go of much of its hold on the metal, so its binding includes that, and its first barriers aren't those of the whole molecule. Whether a search finds such a form is partly chance, and can make similar precursors' binding differ by over 2 eV. The precursor's carbon has no sink in the model's main runs, so any that stays shuts the face, and limits the growth by assumption. A lack of deposition by the precursor alone, or a window's upper end, is therefore no sign that it's stable. In the other limit, if its carbon can also become graphite with no barrier, which may be too easy, the precursor alone first goes on depositing at 200 °C in rev-vdW-DF2. Only bare C atoms and chains become graphite, so any other fragments can jam the face, and delay that by over 100 K.", "rev-vdW-DF2": 473.0, "r²SCAN+rVV10": 498.0, "optB88-vdW": 473.0}], "agreement": {"margin": 25.0, "all methods": {"on_each_member's_sign": {"agree": 2, "disagree": 0}, "on_each_pair's_order": {"agree": 1, "disagree": 0}}, "r²SCAN+rVV10 against rev-vdW-DF2": {"on_each_member's_sign": {"agree": 2, "disagree": 0}, "on_each_pair's_order": {"agree": 1, "disagree": 0}, "mean_difference": 37.5, "mean_absolute_difference_as_percent_of_the_mean_size": 6.5, "mean_absolute_difference_in_changes_between_members_as_percent_of_their_mean_size": 12.5}, "optB88-vdW against rev-vdW-DF2": {"on_each_member's_sign": {"agree": 2, "disagree": 0}, "on_each_pair's_order": {"agree": 1, "disagree": 0}, "mean_difference": 12.5, "mean_absolute_difference_as_percent_of_the_mean_size": 2.2, "mean_absolute_difference_in_changes_between_members_as_percent_of_their_mean_size": 12.5}}}, {"quantity": "the width of the film's window of self-limited growth up to 400 °C, in K (25 for each temperature in it)", "methods_and_checks": ["Our own mean-field simulations of thermal ALD on one face of the film, every 25 °C from 50 to 650 °C, with rate constants from plane-wave DFT: rev-vdW-DF2's structures and vibrations, and each functional's single points. Doses are 10 Pa of the precursor for 2 s and 100 Pa of each co-reactant for 10 s. optB88-vdW is close kin to rev-vdW-DF2, and RPBE has no dispersion, which can give a molecule a false barrier to landing. The model has only the film's own surface and buries free carbon only where a quantity says so, so it can miss the decomposition that ends a real window. It assumes that by-products never return, so that an uphill cycle can run, that a dose of Si or B limits itself, and that just one layer of a compound film can react in a cycle, and mixes freely. It also assumes that H and a co-reactant's own species don't crowd the precursor's, though in DFT's layers they do. Many windows rest on that, so a note gives rev-vdW-DF2's value with shared crowding where it differs. Each cycle has its own list of steps, whose choice can change a carbon-bearing precursor's growth hundreds of times, and decide whether there is any. A full layer can jam, since a step's products need their whole size in it, which can give a false lack of growth. Growth can be very sensitive to those sizes: making one residue 7% smaller cut one cycle's a hundredfold, and giving fragments that differ only in H their own sizes, in place of one, moved some onsets by over 200 K, in several functionals alike. Growth counts as the film's where it's near its composition, the precursor doesn't go on depositing with its residues, and no one foreign solid stays favoured, with over one atom a nm² of its foreign elements on the face, through all the doses (in unlimited growth, the precursor's) of the last cycle, or of most of the last ones where they swing. One usually is after some dose, so a real film may be impure. Growth doesn't count as self-limited where a longer dose of the precursor, or of a co-reactant with Al or Zn, was found to raise the deposit steeply, to several layers. All four functionals put every checked deposition from a halide, a carbonyl or RuO4 too far uphill, by about half of its enthalpy's mean size, so a lack of growth, or etching, may be false even where they agree. This model missed our pass mark against published processes (70% of each outcome right, and temperatures within 50 K, better than guessing their median and 75% in order). So did an earlier version, whose cases guided its changes. It ran at its own doses, on flat faces, and is fitted to no case, but wasn't built blind to any. Growth counted, self-limited or not, at any temperature that the paper tried, unless one foreign solid stayed favoured. The figures are rev-vdW-DF2's. Its new cases are too few for a pass. Of 6 processes that grew the metal, it grew it in 3, but all of those are just old cases with one more dose. In 6 that grew an oxide or a nitride, it grew no metal, but nothing else either. For 7 precursors, its temperatures of decomposition were a mean 219 K from the published ones (42% of the absolute temperature; +162 K with its sign), or 120 K (23%; +40 K) if their carbon can become graphite, against 85 K for guessing their median. Many of the published ones are only upper bounds, and one is disputed. On the old cases, which are no test of the changes, it grew the metal in 19 of the 24 that did (RPBE in 4, and rev-vdW-DF2 in 2 if every adsorbate crowds every other), and wrongly in 3 of the 11 that didn't. It was off by 78 K (16%; +58 K) in 18 lowest reported temperatures of growth, against 47 K for guessing, and by 267 K (50%; +255 K) in 8 of decomposition, or 126 K (24%; +37 K) with graphite, against 86 K. Temperatures outside 50 to 650 °C count as those ends, and without graphite 9 of the 15 precursors didn't decompose below 650 °C. Most of the processes that grew the metal burn the ligands of Ru, Rh or Ir, and none confirms the model's growth from a chloride, or of a silicide or an aluminide. The model also missed our pass mark on published processes for Co, Cu, Ni, Pt, W and four nitrides, with no silicide or aluminide among them. They were listed beforehand, but the model was then changed after runs on closely related cycles, and a few weren't calculated. In rev-vdW-DF2 it grew the metal in 13 of 15 that did (7 if every adsorbate crowds every other, and 4 in RPBE), though two of those were only a Cu precursor's own decomposition. The count stayed at 13 until more of nitrogen's steps were added, which made it 14, but that came after these results had been seen, so the gain is no test. It grew the metal in just 2 of 12 more that had been set aside as poorer tests. It grew a conducting nitride in 2 of 10 that did, and only from 450 °C. Of 28 that gave an oxide, another nitride or nothing, it wrongly grew the conductor in 11 (4 with that crowding), and nothing in 14. With O₂ or O₃ as the only co-reactant, all 12 processes of Co, Cu, Ni and W really gave oxides, but it gave the metal in 7. It was off by a mean 122 K (23% of the absolute temperature; +89 K with its sign) in 11 lowest reported temperatures of growth, most of all on the nitrides, against 79 K for guessing their median. In 11 temperatures of decomposition, many only bounds and none on Cu or Ni, it was off by 264 K (51%; +264 K), or 135 K (26%; +84 K) with graphite, against 66 K. Those figures count as 650 °C the 2 that didn't grow below that, and the 7 that didn't decompose (1 with graphite)."], "members": [{"member": "RuAl(100)", "note": "Its outcome depends on steps whose tops weren't found. Any metal from the precursor by itself grows at this compound face's rates, though it would soon cover the face, so such growth may be false. As the precursor lands, a ligand already lets go of much of its hold on the metal, so its binding includes that, and its first barriers aren't those of the whole molecule. Whether a search finds such a form is partly chance, and can make similar precursors' binding differ by over 2 eV. The precursor's carbon has no sink in the model's main runs, so any that stays shuts the face, and limits the growth by assumption. A lack of deposition by the precursor alone, or a window's upper end, is therefore no sign that it's stable. In the other limit, if its carbon can also become graphite with no barrier, which may be too easy, the precursor alone first goes on depositing at 400 °C in rev-vdW-DF2. Only bare C atoms and chains become graphite, so any other fragments can jam the face, and delay that by over 100 K.", "rev-vdW-DF2": 0.0, "r²SCAN+rVV10": 0.0, "optB88-vdW": 0.0, "RPBE": 0.0}, {"member": "RuAl(110)", "note": "As the precursor lands, a ligand already lets go of much of its hold on the metal, so its binding includes that, and its first barriers aren't those of the whole molecule. Whether a search finds such a form is partly chance, and can make similar precursors' binding differ by over 2 eV. The precursor's carbon has no sink in the model's main runs, so any that stays shuts the face, and limits the growth by assumption. A lack of deposition by the precursor alone, or a window's upper end, is therefore no sign that it's stable. In the other limit, if its carbon can also become graphite with no barrier, which may be too easy, the precursor alone first goes on depositing at 200 °C in rev-vdW-DF2. Only bare C atoms and chains become graphite, so any other fragments can jam the face, and delay that by over 100 K.", "rev-vdW-DF2": 0.0, "r²SCAN+rVV10": 0.0, "optB88-vdW": 0.0, "RPBE": 0.0}], "agreement": {"margin": 25.0, "all methods but RPBE": {"on_each_member's_sign": {"agree": 0, "disagree": 0, "too_close_to_tell": 2}, "on_each_pair's_order": {"agree": 0, "disagree": 0, "too_close_to_tell": 1}}, "all methods": {"on_each_member's_sign": {"agree": 0, "disagree": 0, "too_close_to_tell": 2}, "on_each_pair's_order": {"agree": 0, "disagree": 0, "too_close_to_tell": 1}}, "r²SCAN+rVV10 against rev-vdW-DF2": {"on_each_member's_sign": {"agree": 0, "disagree": 0, "too_close_to_tell": 2}, "on_each_pair's_order": {"agree": 0, "disagree": 0, "too_close_to_tell": 1}, "mean_difference": 0.0, "mean_absolute_difference_as_percent_of_the_mean_size": null, "mean_absolute_difference_in_changes_between_members_as_percent_of_their_mean_size": null}, "optB88-vdW against rev-vdW-DF2": {"on_each_member's_sign": {"agree": 0, "disagree": 0, "too_close_to_tell": 2}, "on_each_pair's_order": {"agree": 0, "disagree": 0, "too_close_to_tell": 1}, "mean_difference": 0.0, "mean_absolute_difference_as_percent_of_the_mean_size": null, "mean_absolute_difference_in_changes_between_members_as_percent_of_their_mean_size": null}, "RPBE against rev-vdW-DF2": {"on_each_member's_sign": {"agree": 0, "disagree": 0, "too_close_to_tell": 2}, "on_each_pair's_order": {"agree": 0, "disagree": 0, "too_close_to_tell": 1}, "mean_difference": 0.0, "mean_absolute_difference_as_percent_of_the_mean_size": null, "mean_absolute_difference_in_changes_between_members_as_percent_of_their_mean_size": null}}}]}